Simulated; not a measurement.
{"property": "nucleation of a metal on a surface: a small cluster, flat against heaped", "metal": "Zn", "atoms": 6, "substrate": "Mo(110)", "series": ["Zn clusters on Mo(110), by the number of atoms", "Clusters of 6 atoms on Mo(110), by the metal", "Clusters of 6 Zn atoms, by the substrate"], "slab": "The slab was cut from the bulk crystal, and its lowest 48 atoms are held. Its cell has 96 atoms.", "method": "Plane-wave PAW DFT, with a dipole correction, a 3×3 k-mesh and 0.15 eV of Gaussian smearing, from which the energies are extrapolated to none. r²SCAN+rVV10 (cutoff 450 eV) chose the structures. RPBE (420 eV) and PBEsol (420 eV) relaxed those again wherever they give a value, with no wider search. Each of these has its own lattice constant. In the DFT code each final energy had a search for lower electronic states with collinear spins, which doesn't try every magnetic order. There is no spin–orbit, zero-point or thermal term, and no vibrations were calculated. The free atom is in each method's lowest state, which needn't be the real atom's.", "search": "The learned potentials PET-MAD-S v1.6.0 and PET-OMat-S v1.0.0 (with D3) relaxed 200 random, grown and altered starts, and any that split or came within 4.3 Å of its periodic image was dropped. r²SCAN+rVV10 at 450 eV on a 2×2 k-mesh shifted off Γ began to relax 17 of their low structures, and went on with 8, of which 4 had the full settings. A potential also chose some of the relaxations' steps, but every structure here ends on DFT's own forces (at most 0.06 eV/Å, or 0.08 in the other relaxed methods).", "definitions": "A cluster is heaped if an atom sits on top of others, or stands over 1.2 Å above one and clearly further from the slab, so an upright one counts. Any other is called flat, and can be tilted, puckered or even three-dimensional. Either may be a saddle. One under which a bond of the slab has parted counts apart, as reacted. Reactions, alloying and defects weren't searched for. But for their difference, the energies are of the lower of flat and heaped, and a positive binding is a gain.", "known_errors": "This method missed our own marks against measurements. In r²SCAN+rVV10, dimers' binding on metals had a median error of 47% (0.09 eV; always guessing the measured median gives 34%), too strong in 6 of 14, with the right sign in 10 of 11 changes over 0.1 eV. Lone atoms' binding, nearly all on metals, had a median error of 26% (0.53 eV; always guessing the measured median gives 15%), too strong in 21 of 26, with the right sign in 48 of 62 changes over 0.1 eV. Whether the flat cluster of six is the lower gave the observed wetting in 50 of 59 pairs, and wrongly said 'wets' in 9 and 'does not wet' in 0, while guessing that metals alone are wetted gets 50. No nitride, silica or passivated face was among these. A search of twice the effort from another seed, on 25 random pairs of this sort, ended over 0.1 eV lower for 8 of 129 structures and as much higher for 1 (by at most 1.2 eV, or 11% of that one's binding against free atoms). It found 6 forms that the first hadn't, and missed 3. With a denser mesh (and a metal one layer thicker) or a wider sheet, the binding per atom of 12 clusters of four against free atoms moved by at most 0.09 eV (2%). Heaped less flat moved by at most 0.11 eV (10% of its mean size), but for one case whose new search missed the lowest heap, by 2.0 eV.", "energies_eV": {"heaped less flat, for the whole cluster (positive if flat is lower)": {"r²SCAN+rVV10": 1.01, "RPBE": 0.8, "PBEsol": 0.95}, "binding per atom, against lone adatoms": {"r²SCAN+rVV10": 0.26, "RPBE": 0.14, "PBEsol": 0.24}, "binding of the last atom, against a lone adatom": {"r²SCAN+rVV10": 0.36, "RPBE": 0.21, "PBEsol": 0.33}, "energy per atom over the bulk metal": {"r²SCAN+rVV10": -0.49, "RPBE": -0.53, "PBEsol": -0.48}, "binding per atom, against free atoms": {"r²SCAN+rVV10": 2.17, "RPBE": 1.27, "PBEsol": 2.06}, "binding against two clusters, of 4 and 2 atoms": {"r²SCAN+rVV10": 0.54, "RPBE": 0.31, "PBEsol": 0.49}, "binding against two clusters, of 3 and 3 atoms": {"r²SCAN+rVV10": 0.55, "RPBE": 0.32, "PBEsol": 0.49}}, "agreement_on_the_sign": {"heaped less flat, for the whole cluster (positive if flat is lower)": "all 3 methods agree", "binding per atom, against lone adatoms": "all 3 methods agree"}, "structures_in_r²SCAN+rVV10": {"surface_cell_ang": [[10.89, -7.7], [7.26, 10.27]], "flat": {"shape": "planar", "raised_atoms": 0, "distances_between_neighbours_ang": [2.62, 2.62, 2.62, 2.62, 2.69, 2.69, 3.09, 3.09, 3.14], "each_atom's_nearest_in_the_slab_ang": ["Mo 2.60, Mo 2.60, Mo 2.98", "Mo 2.62, Mo 2.63, Mo 2.91", "Mo 2.55, Mo 2.64, Mo 2.86", "Mo 2.58, Mo 2.58, Mo 2.93", "Mo 2.55, Mo 2.64, Mo 2.86", "Mo 2.62, Mo 2.63, Mo 2.91"], "heights_over_the_clean_slab's_highest_atom_but_H_ang": [2.08, 2.06, 2.03, 2.03, 2.03, 2.06], "largest_move_of_a_slab_atom_but_H_ang": 0.1, "bader_charge_e": -0.7, "atoms'_Hirshfeld_moments_muB": [0.0, 0.0, 0.0, 0.0, 0.0, 0.0], "moment_of_the_cell_muB": 0.0, "work_function_eV": 4.43, "binding_within_the_cluster_lifted_off_and_frozen_eV": 1.37, "binding_of_that_frozen_cluster_to_the_slab_eV": 11.66, "distance_to_its_periodic_image_ang": 6.4, "atoms_from_its_middle_ang": ["Zn -1.19 0.84 0.03", "Zn 1.50 0.86 0.01", "Zn 0.63 3.33 -0.02", "Zn 2.30 -1.63 -0.02", "Zn -2.93 -1.71 -0.01", "Zn -0.31 -1.70 0.01"], "nearest_slab_atoms_ang": ["Mo -0.42 2.21 -2.05", "Mo -2.23 -0.34 -2.05", "Mo 1.36 -2.99 -2.00", "Mo 3.27 -0.28 -2.00", "Mo 2.38 2.28 -2.02", "Mo -1.36 -3.00 -2.02", "Mo 0.51 -0.36 -2.10", "Mo 1.42 4.83 -2.04", "Mo -4.08 -2.95 -2.04", "Mo 4.08 -2.89 -1.97", "Mo -4.93 -0.37 -1.99", "Mo -1.29 4.77 -1.99", "Mo -3.14 2.22 -2.00"]}, "heaped": {"shape": "three-dimensional", "raised_atoms": 1, "distances_between_neighbours_ang": [2.46, 2.47, 2.59, 2.6, 2.63, 2.63, 2.68, 2.7, 2.77, 3.03], "each_atom's_nearest_in_the_slab_ang": ["Mo 2.60, Mo 2.62", "Mo 2.58, Mo 2.76, Mo 2.84", "Mo 2.60, Mo 2.66, Mo 2.96", "Mo 3.84", "Mo 2.56, Mo 2.63, Mo 2.91", "Mo 2.57, Mo 2.71, Mo 2.94, Mo 2.95"], "heights_over_the_clean_slab's_highest_atom_but_H_ang": [2.11, 2.07, 2.13, 3.78, 2.04, 2.03], "largest_move_of_a_slab_atom_but_H_ang": 0.13, "bader_charge_e": -0.6, "atoms'_Hirshfeld_moments_muB": [0.0, 0.0, 0.0, 0.0, 0.0, 0.0], "moment_of_the_cell_muB": 0.0, "work_function_eV": 4.5, "binding_within_the_cluster_lifted_off_and_frozen_eV": 1.84, "binding_of_that_frozen_cluster_to_the_slab_eV": 10.18, "distance_to_its_periodic_image_ang": 8.0, "atoms_from_its_middle_ang": ["Zn -1.62 1.81 -0.25", "Zn -1.10 -0.74 -0.29", "Zn 1.66 -0.60 -0.23", "Zn 0.03 0.63 1.42", "Zn -0.05 -3.10 -0.32", "Zn 1.07 2.01 -0.33"], "nearest_slab_atoms_ang": ["Mo 1.00 -1.95 -2.35", "Mo 1.94 3.23 -2.41", "Mo -1.82 -2.07 -2.38", "Mo -0.79 3.22 -2.28", "Mo -2.68 0.54 -2.28", "Mo -0.83 -4.59 -2.35", "Mo 2.83 0.66 -2.26", "Mo 0.07 0.59 -2.41", "Mo -3.50 3.13 -2.27", "Mo 1.87 -4.53 -2.30", "Mo 3.69 -1.93 -2.29"]}}, "lone_adatom": {"binding_against_the_free_atom_eV": {"r²SCAN+rVV10": 1.91, "RPBE": 1.13, "PBEsol": 1.82}, "in_r²SCAN+rVV10": {"each_atom's_nearest_in_the_slab_ang": ["Mo 2.58, Mo 2.58, Mo 2.93, Mo 2.96"], "heights_over_the_clean_slab's_highest_atom_but_H_ang": [1.99], "largest_move_of_a_slab_atom_but_H_ang": 0.05, "bader_charge_e": -0.1, "atoms'_Hirshfeld_moments_muB": [0.0], "moment_of_the_cell_muB": 0.0, "work_function_eV": 4.63}}, "free_atom's_unpaired_electrons": {"r²SCAN+rVV10": 0.0, "RPBE": 0.0, "PBEsol": 0.0}, "bulk_metal_cohesive_energy_eV": {"r²SCAN+rVV10": 1.69, "RPBE": 0.74, "PBEsol": 1.58}, "clean_slab_in_r²SCAN+rVV10": {"work_function_eV": 4.75}, "other_runs": "Those of the lone adatom, the clean slab and the other references are in this pair's record of two atoms, and each smaller cluster's in its own.", "run_times": ["search for a cluster's structures on the learned potential PET-MAD-S v1.6.0 (102 atoms): 409 s on 8 vCPUs (AMD EPYC).", "search for a cluster's structures on the learned potential PET-OMat-S v1.0.0 (102 atoms): 259 s on 8 vCPUs (Intel Xeon).", "r²SCAN+rVV10 points of a first look at a cluster (first steps chosen on PET-MAD-S v1.6.0, corrected to them), in the DFT code, 9 runs (102 atoms): 18 to 41 s each on one H100.", "r²SCAN+rVV10 points of a first look at a cluster (first steps chosen on PET-OMat-S v1.0.0, corrected to them), in the DFT code, 8 runs (102 atoms): 17 to 32 s each on one H100.", "r²SCAN+rVV10 points that relax a cluster (first steps chosen on PET-MAD-S v1.6.0, corrected to them), in the DFT code, 3 runs (102 atoms): 16 to 29 s each on one H100.", "r²SCAN+rVV10 points that relax a cluster, with the search for lower states (first steps chosen on PET-OMat-S v1.0.0, corrected to them), in the DFT code, 3 runs (102 atoms): 48 to 50 s each on one H100.", "r²SCAN+rVV10 points that relax a cluster, with the search for lower states (first steps chosen on PET-MAD-S v1.6.0, corrected to them), in the DFT code (102 atoms): 72 s on one H100.", "RPBE points that relax a cluster, with the search for lower states (first steps chosen on PET-OMat-S v1.0.0, corrected to them), in the DFT code (102 atoms): 36 s on one H100.", "PBEsol points that relax a cluster, with the search for lower states (first steps chosen on PET-OMat-S v1.0.0, corrected to them), in the DFT code (102 atoms): 31 s on one H100.", "r²SCAN+rVV10 single points of a cluster lifted off its slab, with the search for lower states, in the DFT code, 2 runs (6 atoms): 10 to 11 s each on one H100.", "RPBE points that relax a cluster, with the search for lower states (first steps chosen on PET-MAD-S v1.6.0, corrected to them), in the DFT code (102 atoms): 52 s on one H100.", "PBEsol points that relax a cluster, with the search for lower states (first steps chosen on PET-MAD-S v1.6.0, corrected to them), in the DFT code (102 atoms): 31 s on one H100."]}